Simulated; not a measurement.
{"material": "I4/mmm Hf₃Te₂(001) on Fd-3m La₂Zr₂O₇(110)", "family": "metals on semiconductors and insulators", "design": {"substrate": "La2Zr2O7", "film": "Hf3Te2", "fit": 1}, "method": "One abrupt interface between two stoichiometric slabs in vacuum, at 0 K, with the film strained to the substrate. Indices are on the axes of each space group's standard setting. Each crystal was relaxed beforehand in r²SCAN+rVV10 in VASP. The learned potential PET-MAD ranked its faces and endings, and with D3 chose the arrangement, and but for magnetic metals and some other magnets set the film's thinning and inner displacements and each slab's far face, which DFT holds as they are. r²SCAN+rVV10 in our DFT code (PAW, 480 eV, dipole correction) relaxed up to 6 Å on each side of the interface, and the same atoms of each slab alone, for up to three pairs of endings. The values are those of the pair with the highest work of separation less the cost of its two cuts, which is the potential's less what the bare slabs gain in DFT. Band edges are those of the unstrained bulk crystals in HSE06, plus any spin–orbit shift from r²SCAN in VASP, lined up by the atoms' potentials in each slab's middle, and followed to the interface along any field there.", "check_against_measurements": {"summary": "The barriers were compared with published measurements on 249 pairs, whatever face was measured and with a pair's two barriers related by its measured gap, and were 0.45 eV off for electrons and 0.53 for holes (root mean square), with the largest misses on wide gaps. Their differences between two substrates under one metal beat predicting none, though for electrons only narrowly without the gaps of over 5 eV, but those between two metals on one substrate didn't: they were 0.44 eV off against 0.38, though 70% of those measured at 0.2 eV or more had the right sign. The works were compared with those of 62 pairs, mostly from liquid drops on ceramics or glass and then raised by 28% (the median by which the solid metals' calculated surface energies exceed their liquids' measured surface tensions), and were 0.76 J/m² too high on average, most of all on nitrides, SiC and diamond, and their differences were worse than predicting none (1.04 against 0.54 J/m²). The dipole is unchecked. Where two metals' barriers were calculated to differ by 0.65 eV or more, the measured difference was typically a third of that, so a ranking of metals is the calculation's, and may not hold in real contacts. The 25 electron barriers that were calculated at 0.6 eV or less, with 1.5 eV or more for holes, were 0.5 eV too low on average. About a fifth of the library was added after this comparison: most of its magnets, ordered alloys and semimetals, every crystal of over 24 atoms, and those with Pr, Nd or a noble gas. Eleven electron barriers with those metals, seven of them Cr's, were then 0.77 eV off, or 0.43 without Cr on BN, which was 2.2 eV too low. Three more were stopped unfinished.", "properties": {"electron barrier": {"bar": "missed, with an error in a change of substrate of 0.63 eV, against a bar of 0.40 and 1.31 for predicting no change", "least_change_taken_as_resolved": "0.65 eV"}, "hole barrier": {"bar": "missed, with an error in a change of substrate of 0.80 eV, against a bar of 0.40 and 1.71 for predicting no change", "least_change_taken_as_resolved": "0.8 eV"}}, "failed": {"a barrier's change between two metals on one substrate": "an error of 0.44 eV, against a bar of 0.40 and 0.38 for predicting no change", "work of separation": "an error in a change of 1.04 J/m², against a bar of 0.45 and 0.54 for predicting no change"}}, "warnings": ["Nothing tests how far the two crystals would react in time, or whether this interface could be grown. Other faces, endings or oxygen contents can give very different values."], "caution": "Some of these results are doubtful; see the notes after them.", "substrate": {"formula": "La2Zr2O7", "space_group": "Fd-3m", "lattice_lengths_A": [10.784, 10.784, 10.784], "face": "(110)", "cells_in_the_ending": 1, "outer_planes_before_relaxing": "O₂, LaZr at 0.3 Å, O₂ at 0.7 Å, La₂Zr₂O₆ at 2.2 Å (the cut goes through a plane of O₄, and leaves it partly filled, with O₂)", "on_the_relaxed_bare_face": "each element's outermost atom lies at a depth of 0.0 Å for O, 0.2 Å for La and 0.3 Å for Zr", "hse06_gap_eV": 5.55, "r2scan_rvv10_gap_without_spin_orbit_coupling_eV": 4.49, "spin_orbit_coupling_included": true, "bare_ionisation_energy_eV": 6.65, "bare_electron_affinity_eV": 1.1}, "film": {"formula": "Hf3Te2", "space_group": "I4/mmm", "lattice_lengths_A": [3.68, 3.68, 18.276], "face": "(001)", "cells_in_the_ending": 1, "outer_planes_before_relaxing": "Te, Hf at 1.3 Å", "on_the_relaxed_bare_face": "each element's outermost atom lies at a depth of 0.0 Å for Te and 1.3 Å for Hf", "note": "The lattice lengths are the unstrained crystal's, and the bare levels the strained film's.", "bare_work_function_eV": 4.08}, "fit": "6 cells of Hf₃Te₂(001) on 1 of La₂Zr₂O₇(110), with [010] along [1-10], in 82.2 Å² and 170 atoms; the film is strained by +3.6% and −2.3% in the plane and −0.2% along its normal", "values": {"electron_barrier_eV": 3.07, "hole_barrier_eV": 2.48, "work_of_separation_J_per_m2": 0.29, "shortest_distance_across_A": 3.36, "interface_dipole_eV": -0.09}, "standard_errors": {}, "definitions": {"electron_barrier_eV": "The substrate's conduction edge less the Fermi level.", "hole_barrier_eV": "The Fermi level less the substrate's valence edge.", "work_of_separation_J_per_m2": "The energy to part the interface into two relaxed slabs, with the film still strained.", "shortest_distance_across_A": "The shortest distance between an atom of the substrate and one of the film.", "interface_dipole_eV": "How far joining raises the film's levels against the substrate's, from where a common vacuum level puts them."}, "search": ["the learned potential PET-MAD, with D3's dispersion, relaxed 32 placings, and has a work of separation of 0.33 J/m² for this one", "La₂Zr₂O₇ ends, before relaxing and in one cell of its face, in O₂, LaZr at 0.3 Å, O₂ at 0.7 Å, La₂Zr₂O₆ at 2.2 Å (the cut goes through a plane of O₄, and leaves it partly filled, with O₂)", "Hf₃Te₂ ends, before relaxing and in one cell of its face, in Te, Hf at 1.3 Å"], "other_endings": [], "bonding": "shortest distance across 3.36 Å (Te–O, the film's atom first); contacts within 1.17 times their covalent radii and 0.7 Å of both atoms' shortest: Te–La 2.4 per nm² at 3.43–3.68 Å, Te–Zr 2.4 per nm² at 3.57–3.59 Å", "structure": {"cell_A": [[7.625, 0.0, 0.0], [0.0, 10.784, 0.0], [0.0, 0.0, 50.4]], "symbols": "O O La Zr O O La La Zr Zr O O O O O O O O O O La La Zr Zr O O O O La La Zr Zr O O O O O O O O O O La La Zr Zr O O O O La La Zr Zr O O O O O O O O O O La La Zr Zr O O O O La La Zr Zr O O O O O O O O O O La La Zr Zr O O O O La La Zr Zr O O O O O O O O La Zr O O Te Hf Hf Hf Te Te Hf Hf Hf Te Te Hf Hf Hf Te Te Hf Hf Hf Te Te Hf Hf Hf Te Te Hf Hf Hf Te Te Hf Hf Hf Te Te Hf Hf Hf Te Te Hf Hf Hf Te Te Hf Hf Hf Te Te Hf Hf Hf Te Te Hf Hf Hf Te", "substrate_atoms": 110, "positions_from_the_learned_potential_A": [[5.93, 8.13, 6.58], [1.7, 8.14, 6.58], [3.81, 9.62, 6.81], [7.62, 9.26, 6.9], [1.49, 0.01, 7.13], [6.13, 0.01, 7.13], [1.93, 6.74, 8.58], [5.7, 6.74, 8.58], [1.81, 1.2, 8.75], [5.82, 1.2, 8.75], [3.81, 8.34, 8.62], [0.0, 5.55, 8.73], [0.0, 2.13, 8.67], [3.81, 0.68, 8.45], [0.0, 8.57, 8.74], [3.81, 5.23, 8.66], [1.6, 10.75, 10.27], [2.25, 2.71, 10.12], [5.37, 2.71, 10.12], [6.03, 10.75, 10.27], [7.62, 4.05, 10.42], [3.81, 9.31, 10.66], [7.62, 9.36, 10.65], [3.81, 4.12, 10.43], [6.03, 8.11, 10.91], [5.38, 5.39, 10.94], [2.24, 5.39, 10.93], [1.6, 8.11, 10.91], [5.72, 1.35, 12.47], [1.91, 1.35, 12.47], [5.72, 6.74, 12.47], [1.91, 6.74, 12.47], [0.0, 2.7, 12.47], [3.81, 0.0, 12.47], [3.81, 7.63, 12.47], [0.0, 5.85, 12.47], [3.81, 3.16, 12.47], [0.0, 10.32, 12.47], [5.39, 5.39, 14.05], [6.05, 8.09, 14.05], [1.58, 8.09, 14.05], [2.23, 5.39, 14.05], [3.81, 9.44, 14.37], [0.0, 4.04, 14.37], [3.81, 4.04, 14.37], [0.0, 9.44, 14.37], [2.23, 2.7, 14.7], [1.58, 0.0, 14.7], [6.05, 0.0, 14.7], [5.39, 2.7, 14.7], [1.91, 6.74, 16.28], [5.72, 6.74, 16.28], [1.91, 1.35, 16.28], [5.72, 1.35, 16.28], [3.81, 8.09, 16.28], [0.0, 5.39, 16.28], [0.0, 2.23, 16.28], [3.81, 0.46, 16.28], [0.0, 8.55, 16.28], [3.81, 4.93, 16.28], [1.58, 0.0, 17.86], [2.23, 2.7, 17.86], [5.39, 2.7, 17.86], [6.05, 0.0, 17.86], [0.0, 4.04, 18.19], [3.81, 9.44, 18.19], [0.0, 9.44, 18.19], [3.81, 4.04, 18.19], [6.05, 8.09, 18.51], [5.39, 5.39, 18.51], [2.23, 5.39, 18.51], [1.58, 8.09, 18.51], [5.72, 1.35, 20.09], [1.91, 1.35, 20.09], [5.72, 6.74, 20.09], [1.91, 6.74, 20.09], [0.0, 2.7, 20.09], [3.81, 0.0, 20.09], [3.81, 7.63, 20.09], [0.0, 5.85, 20.09], [3.81, 3.16, 20.09], [0.0, 10.32, 20.09], [5.37, 5.39, 21.62], [6.04, 8.11, 21.64], [1.58, 8.11, 21.64], [2.25, 5.39, 21.62], [3.81, 9.3, 21.89], [7.62, 4.05, 22.15], [3.81, 4.11, 22.14], [7.62, 9.37, 21.94], [2.24, 2.72, 22.43], [1.62, 10.75, 22.3], [6.0, 10.75, 22.3], [5.39, 2.72, 22.43], [1.94, 6.74, 23.95], [5.7, 6.74, 23.97], [1.81, 1.21, 23.83], [5.81, 1.2, 23.83], [3.81, 8.3, 23.89], [0.0, 5.52, 23.84], [7.62, 2.15, 23.93], [3.81, 0.79, 24.19], [0.0, 8.57, 23.83], [3.82, 5.21, 23.9], [1.49, 10.74, 25.39], [6.14, 10.74, 25.39], [3.77, 9.59, 25.76], [7.62, 9.22, 25.71], [5.92, 8.08, 25.93], [1.73, 8.1, 25.92], [5.71, 9.31, 43.82], [3.8, 0.32, 42.51], [5.71, 9.31, 40.83], [3.8, 0.33, 39.14], [5.71, 9.31, 37.83], [3.8, 0.33, 34.74], [5.71, 9.31, 33.43], [3.8, 0.34, 31.75], [5.71, 9.3, 30.1], [7.62, 7.5, 28.77], [5.71, 5.72, 43.82], [3.8, 7.51, 42.51], [5.71, 5.72, 40.83], [3.8, 7.51, 39.14], [5.71, 5.72, 37.83], [3.8, 7.52, 34.74], [5.71, 5.72, 33.43], [3.8, 7.5, 31.74], [5.71, 5.71, 30.06], [7.62, 3.92, 28.72], [5.71, 2.12, 43.82], [3.8, 3.92, 42.51], [5.71, 2.12, 40.83], [3.8, 3.92, 39.14], [5.71, 2.12, 37.83], [3.8, 3.92, 34.74], [5.71, 2.12, 33.43], [3.8, 3.92, 31.74], [5.72, 2.14, 30.06], [7.62, 0.33, 28.73], [1.9, 9.31, 43.82], [7.62, 0.32, 42.51], [1.9, 9.31, 40.83], [7.61, 0.33, 39.14], [1.89, 9.31, 37.83], [7.61, 0.33, 34.74], [1.89, 9.31, 33.43], [7.62, 0.33, 31.74], [1.89, 9.3, 30.1], [3.8, 7.5, 28.74], [1.9, 5.72, 43.82], [7.62, 7.51, 42.51], [1.9, 5.72, 40.83], [7.61, 7.51, 39.14], [1.89, 5.72, 37.83], [7.61, 7.52, 34.74], [1.89, 5.72, 33.43], [7.62, 7.5, 31.75], [1.9, 5.71, 30.06], [3.8, 3.92, 28.74], [1.9, 2.12, 43.82], [7.62, 3.92, 42.51], [1.9, 2.12, 40.83], [7.61, 3.92, 39.14], [1.89, 2.12, 37.83], [7.61, 3.92, 34.74], [1.89, 2.12, 33.43], [7.62, 3.93, 31.73], [1.88, 2.14, 30.06], [3.8, 0.36, 28.79]], "relaxed_positions_A": [[5.93, 8.13, 6.58], [1.7, 8.14, 6.58], [3.81, 9.62, 6.81], [7.62, 9.26, 6.9], [1.49, 0.01, 7.13], [6.13, 0.01, 7.13], [1.93, 6.74, 8.58], [5.7, 6.74, 8.58], [1.81, 1.2, 8.75], [5.82, 1.2, 8.75], [3.81, 8.34, 8.62], [0.0, 5.55, 8.73], [0.0, 2.13, 8.67], [3.81, 0.68, 8.45], [0.0, 8.57, 8.74], [3.81, 5.23, 8.66], [1.6, 10.75, 10.27], [2.25, 2.71, 10.12], [5.37, 2.71, 10.12], [6.03, 10.75, 10.27], [7.62, 4.05, 10.42], [3.81, 9.31, 10.66], [7.62, 9.36, 10.65], [3.81, 4.12, 10.43], [6.03, 8.11, 10.91], [5.38, 5.39, 10.94], [2.24, 5.39, 10.93], [1.6, 8.11, 10.91], [5.72, 1.35, 12.47], [1.91, 1.35, 12.47], [5.72, 6.74, 12.47], [1.91, 6.74, 12.47], [0.0, 2.7, 12.47], [3.81, 0.0, 12.47], [3.81, 7.63, 12.47], [0.0, 5.85, 12.47], [3.81, 3.16, 12.47], [0.0, 10.32, 12.47], [5.39, 5.39, 14.05], [6.05, 8.09, 14.05], [1.58, 8.09, 14.05], [2.23, 5.39, 14.05], [3.81, 9.44, 14.37], [0.0, 4.04, 14.37], [3.81, 4.04, 14.37], [0.0, 9.44, 14.37], [2.23, 2.7, 14.7], [1.58, 0.0, 14.7], [6.05, 0.0, 14.7], [5.39, 2.7, 14.7], [1.91, 6.74, 16.28], [5.72, 6.74, 16.28], [1.91, 1.35, 16.28], [5.72, 1.35, 16.28], [3.81, 8.09, 16.28], [0.0, 5.39, 16.28], [0.0, 2.23, 16.28], [3.81, 0.46, 16.28], [0.0, 8.55, 16.28], [3.81, 4.93, 16.28], [1.58, 0.0, 17.86], [2.23, 2.7, 17.86], [5.39, 2.7, 17.86], [6.05, 0.0, 17.86], [0.0, 4.04, 18.19], [3.81, 9.44, 18.19], [0.0, 9.44, 18.19], [3.81, 4.04, 18.19], [6.05, 8.09, 18.51], [5.39, 5.39, 18.51], [2.23, 5.39, 18.51], [1.58, 8.09, 18.51], [5.72, 1.35, 20.09], [1.91, 1.35, 20.09], [5.72, 6.74, 20.09], [1.91, 6.74, 20.09], [0.0, 2.7, 20.09], [3.81, 0.0, 20.09], [3.81, 7.63, 20.09], [0.0, 5.85, 20.09], [3.81, 3.16, 20.09], [0.0, 10.32, 20.09], [5.38, 5.39, 21.65], [6.04, 8.1, 21.65], [1.59, 8.1, 21.65], [2.24, 5.39, 21.65], [3.81, 9.32, 21.9], [7.62, 4.05, 22.14], [3.81, 4.11, 22.13], [7.63, 9.37, 21.92], [2.24, 2.71, 22.43], [1.61, 10.74, 22.3], [6.02, 10.74, 22.3], [5.38, 2.71, 22.43], [1.93, 6.72, 23.96], [5.7, 6.72, 23.96], [1.81, 1.21, 23.82], [5.81, 1.21, 23.82], [3.81, 8.26, 23.91], [-0.0, 5.5, 23.88], [7.62, 2.14, 23.91], [3.81, 0.71, 24.13], [-0.0, 8.56, 23.83], [3.81, 5.17, 23.92], [1.49, 10.78, 25.42], [6.14, 10.78, 25.42], [3.81, 9.59, 25.74], [7.62, 9.25, 25.67], [5.91, 8.13, 25.96], [1.71, 8.13, 25.96], [5.72, 9.3, 43.87], [3.81, 0.32, 42.55], [5.72, 9.3, 40.87], [3.81, 0.32, 39.18], [5.71, 9.3, 37.87], [3.8, 0.32, 34.78], [5.71, 9.3, 33.47], [3.81, 0.32, 31.78], [5.72, 9.29, 30.1], [7.62, 7.49, 28.78], [5.72, 5.71, 43.87], [3.81, 7.51, 42.55], [5.72, 5.71, 40.87], [3.81, 7.51, 39.18], [5.71, 5.71, 37.87], [3.8, 7.51, 34.78], [5.71, 5.71, 33.47], [3.81, 7.51, 31.77], [5.71, 5.71, 30.09], [7.62, 3.92, 28.74], [5.72, 2.11, 43.87], [3.81, 3.91, 42.55], [5.72, 2.11, 40.87], [3.81, 3.91, 39.18], [5.71, 2.12, 37.87], [3.8, 3.91, 34.78], [5.71, 2.12, 33.47], [3.81, 3.9, 31.76], [5.73, 2.13, 30.09], [7.62, 0.32, 28.74], [1.9, 9.3, 43.87], [7.62, 0.32, 42.55], [1.9, 9.3, 40.87], [7.62, 0.32, 39.18], [1.9, 9.3, 37.87], [7.62, 0.32, 34.78], [1.9, 9.3, 33.47], [7.62, 0.31, 31.77], [1.89, 9.29, 30.1], [3.81, 7.5, 28.76], [1.9, 5.71, 43.87], [7.62, 7.51, 42.55], [1.9, 5.71, 40.87], [7.62, 7.51, 39.18], [1.9, 5.71, 37.87], [7.62, 7.51, 34.78], [1.9, 5.71, 33.47], [7.62, 7.5, 31.78], [1.9, 5.71, 30.09], [3.81, 3.91, 28.74], [1.9, 2.11, 43.87], [7.62, 3.91, 42.55], [1.9, 2.11, 40.87], [7.62, 3.91, 39.18], [1.9, 2.12, 37.87], [7.62, 3.91, 34.78], [1.9, 2.12, 33.47], [7.62, 3.92, 31.77], [1.89, 2.13, 30.09], [3.81, 0.35, 28.8]], "largest_force_eV_per_A": 0.01}, "notes_on_the_results": {"known_limit": "Against measurements of liquid metals on crystals with a gap, this method's works of separation did worse than predicting no change. They are those of ideal, clean faces, and can be many times the measured ones, above all on diamond, SiC and nitrides. Our DFT code often warns that a k-mesh, which is shifted off Γ, lacks the crystal's symmetry. For 107 bulk crystals with that warning, the HSE06 gaps were within 0.1 eV of VASP's. Its effect on the slabs is untested. ", "warnings": ["La₂Zr₂O₇'s bare levels, and so the dipole, are those of its partly filled plane, and may be far from a real surface's. So may the line-up, where the crystals hardly bond."]}, "run_times": ["structure search with the learned potential PET-MAD and D3 (170 atoms): 289 s on 16 vCPUs (Intel Xeon).", "r²SCAN+rVV10 potentials and edges of a bulk crystal in our DFT code (22 atoms): 9 s on 16 vCPUs (AMD EPYC).", "HSE06 band edges of a bulk crystal in our DFT code (22 atoms): 13 s on 60 vCPUs (AMD EPYC).", "r²SCAN+rVV10 relaxation of a slab in our DFT code, 3 runs (60 to 170 atoms): 43 to 953 s each on 16 vCPUs (Intel Xeon).", "r²SCAN+rVV10 single point of a slab in our DFT code (170 atoms): 277 s on 60 vCPUs (AMD EPYC).", "r²SCAN+rVV10 single point of a slab in our DFT code, 2 runs (60 to 110 atoms): 47 to 111 s each on 16 vCPUs (AMD EPYC, Intel Xeon)."]}